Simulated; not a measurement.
{"material": "Pnma BaCu₂S₂(001) on R-3m Ba₂PCl(0001)", "family": "junctions of semiconductors and insulators", "design": {"substrate": "Ba2PCl", "film": "BaCu2S2", "fit": 1}, "method": "One abrupt interface between two stoichiometric slabs in vacuum, at 0 K, with the film strained to the substrate. Indices are on the axes of each space group's standard setting. Each crystal was relaxed beforehand in r²SCAN+rVV10 in VASP. The learned potential PET-MAD ranked its faces and endings, and with D3 chose the arrangement, and but for magnetic metals and some other magnets set the film's thinning and inner displacements and each slab's far face, which DFT holds as they are. r²SCAN+rVV10 in our DFT code (PAW, 480 eV, dipole correction) relaxed up to 6 Å on each side of the interface, and the same atoms of each slab alone, for up to three pairs of endings. The values are those of the pair with the highest work of separation less the cost of its two cuts, which is the potential's less what the bare slabs gain in DFT. That pair's bare film is then compared, by its shape, with a table, made once beforehand, of the substrates that this library's calculations relaxed for the same cut of its face. Here the most like of them lies clearly above the lowest in a cell that tiles this one, of those with no more paired anions. So the film is also started from that lowest slab, strained to fit, and relaxed and run in the same way as the search's. It ends 0.10 J/m² lower, so the work of separation, the film's bare levels and the dipole are that film's. The field that carries the film's band edges to the interface in the joined cell is still fitted with the search's own film. Band edges are those of the unstrained bulk crystals in HSE06, plus any spin–orbit shift, lined up by the atoms' potentials in each slab's middle, and followed to the interface along any field there. The spin–orbit shifts of Ba₂PCl and BaCu₂S₂ are from r²SCAN in VASP.", "check_against_measurements": {"summary": "The valence offsets were compared with published measurements on 103 pairs, whatever face was measured, and the conduction offsets on 40, many of them derived from measured gaps. They were 0.91 and 0.93 eV off (root mean square). Half of the valence offsets were within 0.38 eV, but 19 missed by over 1 eV, and the worst by 3.9 eV. Sorted afterwards, those with a face that is said to be made neutral by a partly filled plane, or with a warning of a field, did no better than predicting no change, and those with a gap of over 6 eV were about 1.2 eV off. The work and the dipole are unchecked. About a fifth of the library was added after this comparison: most of its magnets, ordered alloys and semimetals, every crystal of over 24 atoms, and those with Pr, Nd or a noble gas.", "properties": {"valence offset": {"bar": "missed, with a mean error in a change of 0.92 eV, against a bar of 0.35 and 1.76 for predicting no change", "least_change_taken_as_resolved": "0.95 eV"}, "conduction offset": {"bar": "missed, with a mean error in a change of 0.70 eV, against a bar of 0.35 and 1.42 for predicting no change", "least_change_taken_as_resolved": "0.95 eV"}}}, "known_limit": "Our DFT code often warns that a k-mesh, which is shifted off Γ, lacks the crystal's symmetry. For 107 bulk crystals with that warning, the HSE06 gaps were within 0.1 eV of VASP's. Its effect on the slabs is untested.", "warnings": ["Nothing tests how far the two crystals would react in time, or whether this interface could be grown. Other faces, endings or oxygen contents can give very different values."], "caution": "Some of these results are doubtful; see the notes after them.", "substrate": {"formula": "Ba2PCl", "space_group": "R-3m", "lattice_lengths_A": [4.645, 4.645, 22.327], "face": "(0001)", "cells_in_the_ending": 2, "outer_planes_before_relaxing": "Cl, Ba₂ at 2.0 Å", "on_the_relaxed_bare_face": "each element's outermost atom lies at a depth of 0.0 Å for Cl, 1.7 Å for Ba and 3.4 Å for P", "hse06_gap_eV": 1.82, "r2scan_rvv10_gap_without_spin_orbit_coupling_eV": 1.33, "spin_orbit_coupling_included": true, "bare_ionisation_energy_eV": 4.37, "bare_electron_affinity_eV": 2.55}, "film": {"formula": "BaCu2S2", "space_group": "Pnma", "lattice_lengths_A": [9.189, 4.003, 10.32], "face": "(001)", "cells_in_the_ending": 1, "outer_planes_before_relaxing": "Cu, CuS at 0.7 Å, CuS at 1.6 Å, Cu at 2.3 Å", "on_the_relaxed_bare_face": "each element's outermost atom lies at a depth of 0.0 Å for S, 0.5 Å for Cu and 3.6 Å for Ba", "note": "The lattice lengths are the unstrained crystal's, and the bare levels the strained film's.", "hse06_gap_eV": 2.03, "r2scan_rvv10_gap_without_spin_orbit_coupling_eV": 1.29, "spin_orbit_coupling_included": true, "bare_ionisation_energy_eV": 5.88, "bare_electron_affinity_eV": 3.85}, "fit": "2 cells of BaCu₂S₂(001) on 4 of Ba₂PCl(0001), with [010] along [01-10], in 74.7 Å² and 148 atoms; the film is strained by +1.1% and +0.5% in the plane and −0.4% along its normal", "values": {"valence_offset_eV": -0.72, "conduction_offset_eV": -0.5, "work_of_separation_J_per_m2": 0.44, "shortest_distance_across_A": 2.32, "interface_dipole_eV": null, "alignment": "staggered (type II), with the lower conduction edge in BaCu₂S₂ and the higher valence edge in Ba₂PCl"}, "standard_errors": {}, "definitions": {"valence_offset_eV": "The film's valence edge less the substrate's.", "conduction_offset_eV": "The film's conduction edge less the substrate's.", "work_of_separation_J_per_m2": "The energy to part the interface into two relaxed slabs, with the film still strained.", "shortest_distance_across_A": "The shortest distance between an atom of the substrate and one of the film.", "interface_dipole_eV": "How far joining raises the film's levels against the substrate's, from where a common vacuum level puts them."}, "search": ["the learned potential PET-MAD, with D3's dispersion, relaxed 48 placings of 3 pairs of endings, and has a work of separation of 0.61 J/m² for this one, against its own bare slabs", "Ba₂PCl(0001) is made neutral by a partly filled outer plane, and ends, before relaxing and in 2 cells of its face, in Cl, Ba₂ at 2.0 Å", "BaCu₂S₂ ends, before relaxing and in one cell of its face, in Cu, CuS at 0.7 Å, CuS at 1.6 Å, Cu at 2.3 Å"], "other_endings": ["with BaCu₂S₂ ending in BaS, Cu at 0.7 Å, CuS at 1.4 Å, CuS at 2.3 Å, the search's own cells rank 0.08 J/m² behind in the same DFT, and that pair was taken no further", "with BaCu₂S₂ ending in BaS, BaS at 1.7 Å, Cu at 2.3 Å, CuS at 3.0 Å, the search's own cells rank 0.17 J/m² behind in the same DFT, and that pair was taken no further"], "bonding": "shortest distance across 2.32 Å (Cu–Cl, the film's atom first); contacts within 1.17 times their covalent radii and 0.7 Å of both atoms' shortest: Cu–Cl 4.0 per nm² at 2.32–2.38 Å, S–Ba 4.0 per nm² at 3.28–3.69 Å, Cu–Ba 4.0 per nm² at 3.73–3.96 Å", "structure": {"cell_A": [[-6.967, 4.022, 0.0], [-4.645, -8.045, 0.0], [0.0, 0.0, 61.44]], "symbols": "Cl Ba Ba P P Ba Ba Cl Cl Ba Ba P P Ba Ba Cl Cl Ba Ba P P Ba Ba Cl Cl Ba Ba P P Ba Ba Cl Cl Ba Ba P P Ba Ba Cl Cl Ba Ba P P Ba Ba Cl S Ba Ba S Cu Cu S S Cu Cu S Ba Ba S Cu Cu S S Cu Cu S Ba Ba S Cu Cu S S Cu Cu S Ba Ba S Cu Cu S S Cu Cu S Ba Ba S Cu Cu S S Cu Cu S Ba Ba S Cu Cu S S Cu Cu S Ba Ba S Cu Cu S S Cu Cu S Ba Ba S Cu Cu S S Cu Cu S Ba Ba S Cu Cu S S Cu Cu S Ba Ba S Cu Cu S S Cu Cu", "substrate_atoms": 48, "positions_from_the_learned_potential_A": [[-4.58, -2.72, 6.84], [-4.53, -0.07, 8.56], [-0.1, 0.06, 8.71], [-6.98, -1.34, 10.27], [-2.32, -1.35, 10.39], [-6.92, 1.31, 11.99], [-4.69, -2.66, 12.02], [-2.32, -4.02, 14.09], [-4.64, 0.0, 14.09], [-2.32, -1.34, 16.12], [-4.64, 2.68, 16.12], [-4.64, -2.68, 17.81], [-6.97, 1.34, 17.81], [-4.64, 0.0, 19.49], [-9.29, 0.0, 19.49], [-6.97, -1.34, 21.53], [-2.32, -1.34, 21.53], [-6.98, 1.35, 23.68], [-6.98, -6.68, 23.66], [-2.33, -3.96, 25.33], [-4.61, 0.01, 25.3], [-2.28, -1.27, 27.08], [-6.94, -1.28, 27.03], [-7.75, 0.89, 29.14], [-2.25, 1.3, 6.84], [-6.85, -4.09, 8.56], [-2.43, -3.96, 8.71], [-4.66, 2.68, 10.27], [-4.64, -5.37, 10.39], [-9.25, -2.71, 11.99], [-2.37, 1.36, 12.02], [-4.64, -8.04, 14.09], [-6.97, -4.02, 14.09], [-4.64, -5.36, 16.12], [-6.97, -1.34, 16.12], [-6.97, -6.7, 17.81], [-9.29, -2.68, 17.81], [-6.97, -4.02, 19.49], [-11.61, -4.02, 19.49], [-9.29, -5.36, 21.53], [-4.64, -5.36, 21.53], [-9.3, -2.66, 23.74], [-4.64, -2.68, 23.68], [-0.05, 0.0, 25.32], [-6.96, -4.03, 25.31], [-4.7, -5.39, 27.11], [-4.69, 2.68, 27.07], [-9.23, -2.6, 28.23], [-8.78, -3.83, 54.6], [-9.39, -0.86, 54.49], [-6.91, 3.44, 53.27], [-6.49, 0.16, 53.12], [-8.5, -3.33, 52.38], [-8.52, 0.64, 51.8], [-9.73, -1.44, 51.66], [-9.49, -5.04, 50.95], [-6.04, 0.92, 50.92], [-10.78, -3.26, 50.15], [-8.07, 1.44, 49.61], [-7.61, -1.79, 49.5], [-5.31, 2.19, 48.02], [-10.41, -2.6, 47.93], [-8.42, 0.81, 47.36], [-8.38, -3.1, 46.66], [-7.16, -1.01, 46.62], [-7.46, 2.53, 45.79], [-10.88, -3.42, 45.75], [-6.19, 0.71, 45.05], [-8.86, -3.92, 44.49], [-9.3, -0.67, 44.39], [-6.98, 3.35, 42.88], [-6.54, 0.1, 42.79], [-8.51, -3.31, 42.22], [-8.56, 0.6, 41.52], [-9.78, -1.49, 41.48], [-9.48, -5.03, 40.65], [-6.06, 0.92, 40.62], [-10.75, -3.22, 39.91], [-8.08, 1.42, 39.35], [-7.63, -1.83, 39.25], [-5.31, 2.19, 37.74], [-10.41, -2.6, 37.65], [-8.42, 0.81, 37.08], [-8.38, -3.1, 36.38], [-7.16, -1.01, 36.34], [-7.46, 2.53, 35.51], [-10.88, -3.42, 35.48], [-6.16, 0.76, 34.72], [-8.83, -3.91, 34.19], [-9.3, -0.69, 34.17], [-6.88, 3.43, 32.6], [-6.53, 0.02, 32.54], [-8.41, -3.11, 31.92], [-8.61, 0.48, 31.37], [-9.91, -1.5, 31.31], [-9.37, -5.29, 30.28], [-5.86, 0.89, 30.6], [-10.6, -3.29, 29.99], [-5.3, -5.84, 54.6], [-5.9, -2.87, 54.49], [-3.42, 1.43, 53.27], [-3.0, -1.85, 53.12], [-5.02, -5.35, 52.38], [-5.04, -1.37, 51.8], [-6.25, -3.45, 51.66], [-6.0, -7.05, 50.95], [-2.56, -1.09, 50.92], [-7.29, -5.27, 50.15], [-4.58, -0.57, 49.61], [-4.12, -3.8, 49.5], [-1.83, 0.18, 48.02], [-6.92, -4.61, 47.93], [-4.94, -1.2, 47.36], [-4.9, -5.11, 46.66], [-3.67, -3.02, 46.62], [-3.97, 0.52, 45.79], [-7.4, -5.43, 45.75], [-2.71, -1.3, 45.05], [-5.38, -5.93, 44.49], [-5.82, -2.68, 44.39], [-3.5, 1.34, 42.88], [-3.05, -1.91, 42.79], [-5.03, -5.32, 42.22], [-5.07, -1.41, 41.52], [-6.29, -3.5, 41.48], [-6.0, -7.04, 40.65], [-2.57, -1.09, 40.62], [-7.26, -5.23, 39.91], [-4.6, -0.59, 39.35], [-4.15, -3.84, 39.25], [-1.83, 0.18, 37.74], [-6.92, -4.61, 37.65], [-4.94, -1.2, 37.08], [-4.9, -5.11, 36.38], [-3.67, -3.02, 36.34], [-3.97, 0.52, 35.51], [-7.4, -5.43, 35.48], [-2.68, -1.28, 34.74], [-5.38, -5.9, 34.2], [-5.84, -2.69, 34.15], [-3.45, 1.38, 32.7], [-2.98, -1.91, 32.44], [-5.02, -5.0, 31.99], [-5.0, -1.45, 31.36], [-6.31, -3.39, 31.06], [-1.34, 0.74, 29.69], [-2.57, -0.8, 30.6], [-6.97, -5.32, 30.11]], "relaxed_positions_A": [[-4.58, -2.72, 6.84], [-4.53, -0.07, 8.56], [-0.1, 0.06, 8.71], [-6.98, -1.34, 10.27], [-2.32, -1.35, 10.39], [-6.92, 1.31, 11.99], [-4.69, -2.66, 12.02], [-2.32, -4.02, 14.09], [-4.64, 0.0, 14.09], [-2.32, -1.34, 16.12], [-4.64, 2.68, 16.12], [-4.64, -2.68, 17.81], [-6.97, 1.34, 17.81], [-4.64, 0.0, 19.49], [-9.29, 0.0, 19.49], [-6.97, -1.34, 21.53], [-2.32, -1.34, 21.53], [-6.94, 1.36, 23.56], [-6.95, -6.67, 23.55], [-2.3, -3.96, 25.25], [-4.59, 0.02, 25.27], [-2.23, -1.26, 26.96], [-6.94, -1.27, 26.92], [-7.85, 0.84, 29.24], [-2.25, 1.3, 6.84], [-6.85, -4.09, 8.56], [-2.43, -3.96, 8.71], [-4.66, 2.68, 10.27], [-4.64, -5.37, 10.39], [-9.25, -2.71, 11.99], [-2.37, 1.36, 12.02], [-4.64, -8.04, 14.09], [-6.97, -4.02, 14.09], [-4.64, -5.36, 16.12], [-6.97, -1.34, 16.12], [-6.97, -6.7, 17.81], [-9.29, -2.68, 17.81], [-6.97, -4.02, 19.49], [-11.61, -4.02, 19.49], [-9.29, -5.36, 21.53], [-4.64, -5.36, 21.53], [-9.27, -2.64, 23.59], [-4.62, -2.66, 23.57], [-0.0, 0.02, 25.24], [-6.93, -4.01, 25.24], [-4.65, -5.35, 26.97], [-4.63, 2.71, 26.96], [-9.22, -2.59, 28.23], [-8.76, -3.86, 54.67], [-9.37, -0.89, 54.56], [-6.89, 3.41, 53.34], [-6.47, 0.13, 53.19], [-8.48, -3.36, 52.46], [-8.5, 0.61, 51.88], [-9.71, -1.47, 51.73], [-9.46, -5.07, 51.02], [-6.02, 0.89, 51.0], [-10.76, -3.29, 50.23], [-8.05, 1.41, 49.69], [-7.58, -1.82, 49.57], [-5.29, 2.16, 48.09], [-10.39, -2.63, 48.0], [-8.4, 0.78, 47.43], [-8.36, -3.13, 46.73], [-7.14, -1.04, 46.69], [-7.44, 2.5, 45.86], [-10.86, -3.45, 45.83], [-6.17, 0.68, 45.12], [-8.84, -3.95, 44.56], [-9.28, -0.7, 44.46], [-6.96, 3.32, 42.96], [-6.51, 0.07, 42.86], [-8.49, -3.34, 42.29], [-8.53, 0.57, 41.59], [-9.76, -1.52, 41.55], [-9.46, -5.06, 40.73], [-6.03, 0.89, 40.69], [-10.73, -3.24, 39.98], [-8.06, 1.39, 39.42], [-7.61, -1.86, 39.32], [-5.29, 2.16, 37.82], [-10.39, -2.63, 37.72], [-8.4, 0.78, 37.16], [-8.36, -3.13, 36.45], [-7.14, -1.04, 36.41], [-7.44, 2.5, 35.58], [-10.86, -3.45, 35.55], [-6.15, 0.7, 34.83], [-8.84, -3.95, 34.34], [-9.26, -0.74, 34.13], [-6.85, 3.44, 32.63], [-6.46, 0.01, 32.64], [-8.38, -3.05, 31.35], [-9.26, 0.52, 31.04], [-10.04, -1.6, 31.31], [-9.38, -5.34, 30.24], [-5.95, 0.91, 30.67], [-10.67, -3.4, 29.87], [-5.28, -5.87, 54.67], [-5.88, -2.9, 54.56], [-3.4, 1.4, 53.34], [-2.98, -1.88, 53.19], [-5.0, -5.38, 52.46], [-5.02, -1.4, 51.88], [-6.22, -3.48, 51.73], [-5.98, -7.08, 51.02], [-2.54, -1.12, 51.0], [-7.27, -5.3, 50.23], [-4.56, -0.6, 49.69], [-4.1, -3.83, 49.57], [-1.81, 0.15, 48.09], [-6.9, -4.64, 48.0], [-4.92, -1.23, 47.43], [-4.88, -5.14, 46.73], [-3.65, -3.05, 46.69], [-3.95, 0.49, 45.86], [-7.38, -5.46, 45.83], [-2.69, -1.33, 45.12], [-5.35, -5.96, 44.56], [-5.8, -2.71, 44.46], [-3.48, 1.31, 42.96], [-3.03, -1.94, 42.86], [-5.01, -5.35, 42.29], [-5.05, -1.44, 41.59], [-6.27, -3.53, 41.55], [-5.98, -7.07, 40.73], [-2.55, -1.12, 40.69], [-7.24, -5.26, 39.98], [-4.58, -0.62, 39.42], [-4.13, -3.87, 39.32], [-1.81, 0.15, 37.82], [-6.9, -4.64, 37.72], [-4.92, -1.23, 37.16], [-4.88, -5.14, 36.45], [-3.65, -3.05, 36.41], [-3.95, 0.49, 35.58], [-7.38, -5.46, 35.55], [-2.68, -1.34, 34.88], [-5.39, -5.94, 34.28], [-5.87, -2.75, 34.2], [-3.48, 1.36, 32.74], [-3.02, -1.92, 32.55], [-5.13, -5.12, 32.07], [-5.03, -1.44, 31.47], [-6.22, -3.41, 31.04], [-1.39, 0.69, 29.74], [-2.52, -0.92, 30.67], [-6.95, -5.36, 30.17]], "largest_force_eV_per_A": 0.043}, "notes_on_the_results": {"warnings": ["Ba₂PCl's bare levels, and so the dipole, are those of its partly filled plane, and may be far from a real surface's. So may the line-up, where the crystals hardly bond.", "Alone, the slab of BaCu₂S₂ has rearranged, moving an atom of Cu by 2.9 Å. Its bare levels are that slab's, and the work is measured against it.", "The joined cell is the search's own, and wasn't started again from the lower bare film, so it may not be the lowest. A lower one would have a higher work, and could have another line-up and dipole.", "The comparison with measurements had each search's own bare slabs and joined cell, so it doesn't test a work that is found this way."], "why_null": "Values of interface_dipole_eV that aren't known to be sound are left out."}, "run_times": ["structure search with the learned potential PET-MAD and D3 (148 atoms): 314 s on 16 vCPUs (AMD EPYC).", "r²SCAN+rVV10 potentials and edges of a bulk crystal in our DFT code, 2 runs (4 to 20 atoms): 6 to 8 s each on 16 vCPUs (AMD EPYC).", "HSE06 band edges of a bulk crystal in our DFT code (4 atoms): 13 s on 16 vCPUs (Intel Xeon).", "HSE06 band edges of a bulk crystal in our DFT code (20 atoms): 9 s on 60 vCPUs (AMD EPYC).", "r²SCAN+rVV10 relaxation of a slab in our DFT code, 7 runs (48 to 148 atoms): 40 to 661 s each on 16 vCPUs (AMD EPYC, Intel Xeon).", "r²SCAN+rVV10 single point of a slab in our DFT code, 7 runs (48 to 148 atoms): 29 to 437 s each on 16 vCPUs (AMD EPYC, Intel Xeon).", "r²SCAN+rVV10 relaxation of the film that starts from the table's slab in our DFT code (100 atoms): 90 s on 16 vCPUs (Intel Xeon).", "r²SCAN+rVV10 single point of the film that starts from the table's slab in our DFT code (100 atoms): 295 s on 16 vCPUs (Intel Xeon).", "HSE06 band edges of Ba₂PCl, at listed points and over the zone, in our DFT code (4 atoms): 10 s on 16 vCPUs (AMD EPYC).", "HSE06 band edges of BaCu₂S₂, at listed points and over the zone, in our DFT code (20 atoms): 32 s on 16 vCPUs (AMD EPYC)."]}